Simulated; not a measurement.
{"formula": "K2H2Po", "space_group": "C2/c", "property": "band gap", "method": {"name": "HSE06, without phonons or spin–orbit coupling, but for the values that name the coupling", "program": "dft", "known_error": "We have no test against measurement on compounds of Po or At, and in our tests on 56 of Tl, Pb or Bi, HSE06 without spin–orbit coupling missed the measured gap by 0.5 eV on average, and was usually too wide."}, "notes": ["The change that spin–orbit coupling makes to the gap is from HSE06 made self-consistent with it.", "In our tests on 16 gaps under 4 eV, HSE06 with the coupling was 0.2 eV narrower than measured on average, and it can be 1 eV narrower in an ionic crystal.", "Coordinates of k are in the reciprocal axes of the conventional cell.", "The remaining notes are on the crystal's structure and ground state.", "Nearly all the compounds of Po from which the hull is built are copies of like elements' compounds, so a missing competing phase is likelier than usual."], "values": {"band_gap_eV": 3.64, "gap_type": "indirect, but nearly direct", "valence_top_at": "zone-boundary point k = (1, 0, 0)", "conduction_bottom_at": "Γ", "least_direct_gap_eV": 3.67, "least_direct_gap_at": "Γ", "band_gap_with_spin_orbit_eV": 3.03, "least_direct_gap_with_spin_orbit_eV": 3.06}, "structure": {"cell": {"a": 10.311, "b": 5.829, "c": 10.137, "beta": 110.58}, "sites": [["K", "8f", 0.1273, 0.2341, 0.1272], ["H", "8f", 0.223, 0.2942, 0.4822], ["Po", "4e", 0, 0.7302, 0.25]], "relaxed_in": "r²SCAN+rVV10", "starting_structure": "a guess, made by putting other elements into another crystal's structure, with its cell estimated from like compounds, by learned potentials and a fit to DFT's volumes"}, "ground_state": {"method": "r²SCAN+rVV10", "program": "dft", "energy_above_hull_meV_per_atom": 0, "band_gap_eV": 3.34, "band_gap_with_spin_orbit_eV": 2.79, "magnetic_order": "none"}, "run_times": {"this_property": ["HSE06 single point with band energies, 2 runs (10 atoms): 6 s (15 k-points, bands at 1 k-point) and 21 s (24 k-points, bands at 5 k-points) on 16 vCPUs.", "HSE06+SOC single point with band energies (10 atoms, 15 k-points, bands at 1 k-point): 2.4 min on 16 vCPUs (Intel Xeon).", "Together these used 45 vCPU-minutes."]}}